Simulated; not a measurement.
{"formula": "IrAlSi", "space_group": "Pmn2_1", "property": "plasma frequency and Fermi velocity", "method": {"name": "r²SCAN", "program": "The DFT code and BoltzTraP2 26.3.1", "known_error": "In our tests on 28 metals, its plasma frequencies missed the measured ones by 13% in the median and were mostly too high, most of all in the magnets Fe and FeSn, at 1.7 and 2.6 times the measured."}, "notes": ["BoltzTraP2 interpolated the bands from 1352 irreducible k-points. The sums over the Fermi surface are at 300 K, without spin–orbit coupling. The plasma frequency is Drude's, unscreened. All electrons are taken to have one mean free path λ, which isn't calculated. Correlations that make electrons heavier are left out."], "values": {"plasma_frequency_eV": 4.04, "rms_fermi_velocity_1e5_m_per_s": 5.51, "resistivity_times_mean_free_path_1e-16_ohm_m2": 18.0, "lowest_plasma_frequency_eV": 3.28, "highest_plasma_frequency_eV": 5.21, "resistivity_times_mean_free_path_along_best_axis_1e-16_ohm_m2": 11.7, "resistivity_times_mean_free_path_along_worst_axis_1e-16_ohm_m2": 29.9}, "structure": {"cell": {"a": 3.583, "b": 6.232, "c": 7.705}, "sites": [["Ir", "2a", 0, 0.026, 0], ["Ir", "2a", 0, 0.4434, 0.2013], ["Al", "2a", 0, 0.2272, 0.6962], ["Al", "2a", 0, 0.6723, 0.4786], ["Si", "2a", 0, 0.0755, 0.3114], ["Si", "2a", 0, 0.6445, 0.9187]], "relaxed_in": "r²SCAN", "starting_structure": "a guess, made by putting other elements into another crystal's structure, and relaxing or resizing it with learned potentials"}, "ground_state": {"method": "r²SCAN", "program": "dft", "energy_above_hull_meV_per_atom": 9, "magnetic_order": "none"}, "notes_on_the_results": {"notes": ["The plasma frequency is 5.21 eV along a, 3.33 along b and 3.28 along c, with a root mean square of 4.04. On their own k-mesh, these sums have 0.30 states per eV and atom at the Fermi level.", "The resistivity times λ is 11.7 × 10⁻¹⁶ Ω m² along a, 21.1 along b and 29.9 along c, with a harmonic mean of 18.0."]}, "run_times": {"this_property": ["r²SCAN single point with band energies, 7 runs (12 atoms, 270 k-points): from 9 s (bands at 84 k-points) to 35 s (bands at 1,352 k-points) on 16 vCPUs (AMD EPYC), summing to 2.1 min.", "BoltzTraP2, band interpolation and Boltzmann transport, 4 runs (12 atoms, 4 bands): from 5 s (84 irreducible k-points) to 11 s (1,352 irreducible k-points) on 4 vCPUs (Intel Xeon), summing to 28 s.", "Together these used 36 vCPU-minutes."]}}